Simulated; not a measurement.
{"series": "The cleavage of rock-salt PbSe", "what_changes": "the plane", "about": "These values are gathered from the members' own records, and the series may have further members that aren't given here. A pair of members is compared in the methods that have both. The methods disagree on it if two put it in opposite orders, each by more than any stated margin, and it's otherwise too close to tell if one is within that margin. Signs are counted likewise. A percentage is null where the mean size is within the margin. Agreement between methods doesn't show that they're right.", "quantities": [{"quantity": "the lowest relaxed work of separation, in J/m²", "methods_and_checks": ["The work of separation is the energy to part the crystal at a cut, per unit area, and so is the sum of the two new faces' energies. The rigid one moves the two sides apart with no atom relaxed, and the traction is its slope with the opening. r²SCAN relaxed a member in VASP 6.6.1 (a patched build), and any other functional is a single point on its structures, strained to its own lattice but for HSE06 and r²SCAN+rVV10. On the cases calculated so far, the main method missed its check against published measurements, most of them taken from abstracts or at second hand: Griffith's toughness was off by 31% (0.18 MPa√m) at the median of 37 measured planes of brittle crystals, and too low in 25, and the order was right in 92% of the pairs whose measurements differ by over 30%. The plane of lowest toughness was one that is seen to cleave most readily in 36 of 47 crystals."], "members": [{"member": "(1 1 1)", "note": "From either of two starts, a single point for PBEsol's value kept under half the moments of the state that it repeats, so it may be another magnetic state's. The narrow slab's relaxation reaches its held middle, whose bonds changed by up to 9.7% and whose forces reach 1.3 eV/Å. So a thicker slab may give a lower work. The narrow slab relaxed without the dipole correction, though its faces' levels differ by 3.2 eV. With it its ions would move a little, and those levels with them. The cut's two faces differ, and charge or a field can pass between them through so thin a slab. The work may then depend on its thickness. The rigid cut has no gap, as is usual for a polar cut, whose work may be much lower with a stepped cut in a larger cell than was searched.", "r2SCAN": 0.756, "PBEsol": 0.869, "r2SCAN+rVV10": 1.053, "HSE06": 0.649}, {"member": "(1 0 0)", "r2SCAN": 0.493, "PBEsol": 0.529, "r2SCAN+rVV10": 0.744, "HSE06": 0.392}, {"member": "(1 1 0)", "r2SCAN": 0.645, "PBEsol": 0.729, "r2SCAN+rVV10": 0.948, "HSE06": 0.519}], "agreement": {"margin": 0.03, "all methods": {"on_each_member's_sign": {"agree": 3, "disagree": 0}, "on_each_pair's_order": {"agree": 3, "disagree": 0}}, "PBEsol against r2SCAN": {"on_each_member's_sign": {"agree": 3, "disagree": 0}, "on_each_pair's_order": {"agree": 3, "disagree": 0}, "mean_difference": 0.0777, "mean_absolute_difference_as_percent_of_the_mean_size": 12.3, "mean_absolute_difference_in_changes_between_members_as_percent_of_their_mean_size": 29.3}, "r2SCAN+rVV10 against r2SCAN": {"on_each_member's_sign": {"agree": 3, "disagree": 0}, "on_each_pair's_order": {"agree": 3, "disagree": 0}, "mean_difference": 0.284, "mean_absolute_difference_as_percent_of_the_mean_size": 44.9, "mean_absolute_difference_in_changes_between_members_as_percent_of_their_mean_size": 19.8}, "HSE06 against r2SCAN": {"on_each_member's_sign": {"agree": 3, "disagree": 0}, "on_each_pair's_order": {"agree": 3, "disagree": 0}, "mean_difference": -0.111, "mean_absolute_difference_as_percent_of_the_mean_size": 17.6, "mean_absolute_difference_in_changes_between_members_as_percent_of_their_mean_size": 9.5}}}, {"quantity": "the rigid work of separation, in J/m²", "methods_and_checks": ["The work of separation is the energy to part the crystal at a cut, per unit area, and so is the sum of the two new faces' energies. The rigid one moves the two sides apart with no atom relaxed, and the traction is its slope with the opening. r²SCAN relaxed a member in VASP 6.6.1 (a patched build), and any other functional is a single point on its structures, strained to its own lattice but for HSE06 and r²SCAN+rVV10. On the cases calculated so far, the main method missed its check against published measurements, most of them taken from abstracts or at second hand: Griffith's toughness was off by 31% (0.18 MPa√m) at the median of 37 measured planes of brittle crystals, and too low in 25, and the order was right in 92% of the pairs whose measurements differ by over 30%. The plane of lowest toughness was one that is seen to cleave most readily in 36 of 47 crystals."], "members": [{"member": "(1 1 1)", "note": "From either of two starts, a single point for PBEsol's value kept under half the moments of the state that it repeats, so it may be another magnetic state's. The narrow slab's relaxation reaches its held middle, whose bonds changed by up to 9.7% and whose forces reach 1.3 eV/Å. So a thicker slab may give a lower work. The narrow slab relaxed without the dipole correction, though its faces' levels differ by 3.2 eV. With it its ions would move a little, and those levels with them. The cut's two faces differ, and charge or a field can pass between them through so thin a slab. The work may then depend on its thickness. The rigid cut has no gap, as is usual for a polar cut, whose work may be much lower with a stepped cut in a larger cell than was searched.", "r2SCAN": 2.65, "PBEsol": 2.46, "r2SCAN+rVV10": 2.91}, {"member": "(1 0 0)", "r2SCAN": 0.603, "PBEsol": 0.617, "r2SCAN+rVV10": 0.865}, {"member": "(1 1 0)", "r2SCAN": 1.131, "PBEsol": 1.143, "r2SCAN+rVV10": 1.406}], "agreement": {"margin": 0.03, "all methods": {"on_each_member's_sign": {"agree": 3, "disagree": 0}, "on_each_pair's_order": {"agree": 3, "disagree": 0}}, "PBEsol against r2SCAN": {"on_each_member's_sign": {"agree": 3, "disagree": 0}, "on_each_pair's_order": {"agree": 3, "disagree": 0}, "mean_difference": -0.0547, "mean_absolute_difference_as_percent_of_the_mean_size": 4.9, "mean_absolute_difference_in_changes_between_members_as_percent_of_their_mean_size": 10.0}, "r2SCAN+rVV10 against r2SCAN": {"on_each_member's_sign": {"agree": 3, "disagree": 0}, "on_each_pair's_order": {"agree": 3, "disagree": 0}, "mean_difference": 0.266, "mean_absolute_difference_as_percent_of_the_mean_size": 18.2, "mean_absolute_difference_in_changes_between_members_as_percent_of_their_mean_size": 0.7}}}, {"quantity": "the peak of the rigid traction, in GPa", "methods_and_checks": ["The work of separation is the energy to part the crystal at a cut, per unit area, and so is the sum of the two new faces' energies. The rigid one moves the two sides apart with no atom relaxed, and the traction is its slope with the opening. r²SCAN relaxed a member in VASP 6.6.1 (a patched build), and any other functional is a single point on its structures, strained to its own lattice but for HSE06 and r²SCAN+rVV10. On the cases calculated so far, the main method missed its check against published measurements, most of them taken from abstracts or at second hand: Griffith's toughness was off by 31% (0.18 MPa√m) at the median of 37 measured planes of brittle crystals, and too low in 25, and the order was right in 92% of the pairs whose measurements differ by over 30%. The plane of lowest toughness was one that is seen to cleave most readily in 36 of 47 crystals."], "members": [{"member": "(1 1 1)", "note": "From either of two starts, a single point for PBEsol's value kept under half the moments of the state that it repeats, so it may be another magnetic state's. The narrow slab's relaxation reaches its held middle, whose bonds changed by up to 9.7% and whose forces reach 1.3 eV/Å. So a thicker slab may give a lower work. The narrow slab relaxed without the dipole correction, though its faces' levels differ by 3.2 eV. With it its ions would move a little, and those levels with them. The cut's two faces differ, and charge or a field can pass between them through so thin a slab. The work may then depend on its thickness. The rigid cut has no gap, as is usual for a polar cut, whose work may be much lower with a stepped cut in a larger cell than was searched.", "r2SCAN": 13.4, "PBEsol": 13.0, "r2SCAN+rVV10": 14.1}, {"member": "(1 0 0)", "r2SCAN": 4.43, "PBEsol": 5.03, "r2SCAN+rVV10": 5.3}, {"member": "(1 1 0)", "r2SCAN": 6.67, "PBEsol": 7.23, "r2SCAN+rVV10": 7.46}], "agreement": {"margin": 0.3, "all methods": {"on_each_member's_sign": {"agree": 3, "disagree": 0}, "on_each_pair's_order": {"agree": 3, "disagree": 0}}, "PBEsol against r2SCAN": {"on_each_member's_sign": {"agree": 3, "disagree": 0}, "on_each_pair's_order": {"agree": 3, "disagree": 0}, "mean_difference": 0.253, "mean_absolute_difference_as_percent_of_the_mean_size": 6.4, "mean_absolute_difference_in_changes_between_members_as_percent_of_their_mean_size": 11.1}, "r2SCAN+rVV10 against r2SCAN": {"on_each_member's_sign": {"agree": 3, "disagree": 0}, "on_each_pair's_order": {"agree": 3, "disagree": 0}, "mean_difference": 0.787, "mean_absolute_difference_as_percent_of_the_mean_size": 9.6, "mean_absolute_difference_in_changes_between_members_as_percent_of_their_mean_size": 1.9}}}, {"quantity": "Griffith's toughness at its least, in MPa√m", "methods_and_checks": ["The work of separation is the energy to part the crystal at a cut, per unit area, and so is the sum of the two new faces' energies. The rigid one moves the two sides apart with no atom relaxed, and the traction is its slope with the opening. r²SCAN relaxed a member in VASP 6.6.1 (a patched build), and any other functional is a single point on its structures, strained to its own lattice but for HSE06 and r²SCAN+rVV10. On the cases calculated so far, the main method missed its check against published measurements, most of them taken from abstracts or at second hand: Griffith's toughness was off by 31% (0.18 MPa√m) at the median of 37 measured planes of brittle crystals, and too low in 25, and the order was right in 92% of the pairs whose measurements differ by over 30%. The plane of lowest toughness was one that is seen to cleave most readily in 36 of 47 crystals."], "members": [{"member": "(1 1 1)", "note": "From either of two starts, a single point for PBEsol's value kept under half the moments of the state that it repeats, so it may be another magnetic state's. The narrow slab's relaxation reaches its held middle, whose bonds changed by up to 9.7% and whose forces reach 1.3 eV/Å. So a thicker slab may give a lower work. The narrow slab relaxed without the dipole correction, though its faces' levels differ by 3.2 eV. With it its ions would move a little, and those levels with them. The cut's two faces differ, and charge or a field can pass between them through so thin a slab. The work may then depend on its thickness. The rigid cut has no gap, as is usual for a polar cut, whose work may be much lower with a stepped cut in a larger cell than was searched.", "r2SCAN": 0.235}, {"member": "(1 0 0)", "r2SCAN": 0.203}, {"member": "(1 1 0)", "r2SCAN": 0.213}]}]}